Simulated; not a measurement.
{"property": "local vibrational modes of a defect", "host": "zinc-blende GaAs", "formula": "GaAs", "defect": "O on a site of As paired with Sn on a site of Ga", "symbol": "O_As–Sn_Ga", "charge": "0", "space_group_of_the_host": "F-43m", "series": ["Local modes of O on a site of As paired with another defect, in zinc-blende GaAs", "Local modes of O_As–Sn_Ga in zinc-blende GaAs, by charge", "Local modes of O_As–Sn_Ga(0) across hosts"], "method": "Every value is calculated by DFT, and not measured, in the plane-wave PAW program VASP 6.6.1, and is in the meta-GGA r²SCAN unless it's under another method's name. The cell has 64 sites, on the lattice of r²SCAN in our DFT code, with a shifted 2×2×2 k-mesh, a cutoff of 500 eV and the PAW files As_GW, Ga_d_GW, O_GW_new and Sn_d. Each run began with a rough one in PBEsol. The form and spin that it starts from were the lowest at this charge in HSE06, in a search of many sites, shapes and spins in our DFT code, on an earlier build, in which this charge is stable for some Fermi levels. That leaves out states whose carrier spreads into the host's bands. Such a search misses a lower form in about 4% of cases. r²SCAN relaxed that start, and moved the light atom (O#1) by ±0.02 Å along three axes. The other force constants began as the perfect supercell's in r²SCAN, with guessed springs for new bonds. Those that a local mode needs were then calculated, by further moves along it, until at least 95% of it lay along calculated moves. That analysis is by our own code. To compare methods, r²SCAN, the screened hybrid HSE06 and the GGAs PBEsol and RPBE were each set to relax the defect in a cell of 64 sites with one k-point, and to move it there along the highest of those modes, up to three (only the highest of a degenerate set), allowing for a small change in their shape. All keep that one lattice. Each method's own would change its values. There is no dispersion term, spin–orbit coupling, temperature or zero-point expansion of the lattice.", "lab_check": "For modes of heavier atoms, r²SCAN passed a check against 45 measured lines in semiconductors, with none in an oxide. It found no mode for one. Its harmonic values of the rest were 2.0% off on average and 9% at worst, and its changes between defects in one host were 8% off, with the right sign in 269 of the 270 that were over 3%. HSE06 was about 2% off, and PBEsol and RPBE 3 to 4% too low. Over both H and heavier atoms, 45 isotope shifts were 4.6% off. Most of the measured lines were read in abstracts, reviews and tables, and no mode in a gap of the host's bands was among them.", "known_error": "No larger cell was tried in this host. In silicon, a cell of this size with this k-mesh mostly gave wavenumbers up to 3% lower than one of 216 sites, and another structure for H beside Pt or Ag. Harder PAW files at 950 eV changed 115 defects' modes by 0.5% on average and 7% at most. Moving every atom changed three defects' by at most 0.2%. A mode near a band's edge can count as local in one cell and not in another, and one can be missed if it's weakly localised, above all in a gap, or if it lies mostly on a displaced neighbour. Under 1,000 cm⁻¹ HSE06's values, which come from its forces, are now and then rough. ", "definitions": "A local mode here lies outside the perfect crystal's phonon bands (over 1% above their top, or in a gap and 2.5% clear of them), and has at least 30% of its kinetic energy on the light atoms and their neighbours. The defect's other atoms may have modes of their own, which are given apart, and only where they were calculated and lie over 2% above the bands. The point group is that of the atoms within about 3 Å of the defect, to 0.05 Å. Modes that it makes degenerate are given as one, at their mean, since the cell's shape and its k-points can split them, and can lower the point group too. Wavenumbers are harmonic unless they're called anharmonic, and are for each element's commonest isotope. Whether a mode shows in infrared absorption or Raman scattering isn't calculated. A light atom's force constants and own wavenumbers are with every other atom held, along its three principal axes, and aren't lines of a spectrum. Its quartiles are those of the wavenumbers among which its kinetic energy along that axis is shared once all atoms move. Inside the host's bands these are rough, since they rest mostly on the perfect crystal's force constants, and are no sharp lines. A small v is a vacancy.", "structure_in_r²SCAN": {"shape": "One O lies 0.88 Å from a 4-fold site of As, with 3 Ga at 2.00 Å. One Sn lies 0.36 Å from a 4-fold site of Ga, with 3 As at 2.67 Å and 1 O at 2.98 Å. Those two atoms are 2.98 Å apart.", "point_group": "C3v", "atoms_Å": {"O#1": "0.000 0.000 0.000", "Ga#2": "0.837 -0.838 1.611", "Ga#3": "-1.612 -0.838 -0.837", "Ga#4": "0.838 1.612 -0.838", "Sn#5": "-1.720 1.718 1.720"}, "largest_force_left_eV/Å": 0.006}, "electrons_in_r²SCAN": {"net_spin_μB": 0, "least_gap_within_one_spin_at_the_k_point_eV": 1.12, "energies_of_other_net_spins_above_it_unrelaxed_with_64_sites_and_one_k_point_eV": {"2 μB": 1.49}}, "top_of_the_host's_phonon_bands_in_r²SCAN": "285 cm⁻¹, from the force constants of a perfect cell of 216 sites. Those lack the long-range field of the longest longitudinal optical waves, which may lie higher, or in a gap. Without that field a gap among the optical bands can also close, and a mode in it then isn't listed.", "local_modes": [{"r²SCAN_wavenumber_cm⁻¹": 408, "degeneracy": 2, "split_in_this_cell_into_cm⁻¹": [408, 407], "lies": "43% above the host's phonon bands", "shares_of_its_kinetic_energy": {"O#1": 0.91, "Ga#2": 0.03, "Ga#3": 0.03, "Ga#4": 0.03}, "isotopes_in_r²SCAN": [{"change": "¹⁸O in place of ¹⁶O at O#1", "wavenumber_cm⁻¹": 387, "shift_cm⁻¹": -21.1}], "by_method_with_64_sites_and_one_k_point_cm⁻¹": {"r²SCAN": 410, "HSE06": 407, "PBEsol": 390, "RPBE": 389}, "methods'_range_as_%_of_their_mean": 5.2}], "light_atoms_in_r²SCAN": [{"atom": "O#1", "neighbours_Å": {"Ga#2": 2.0, "Ga#3": 2.001, "Ga#4": 2.001}, "principal_axes": [{"axis": "-0.40 0.41 -0.82", "force_constant_eV/Å²": 8.99, "own_wavenumber_cm⁻¹": 391, "quartiles_cm⁻¹": [410, 410, 410]}, {"axis": "0.71 0.70 0.01", "force_constant_eV/Å²": 8.96, "own_wavenumber_cm⁻¹": 390, "quartiles_cm⁻¹": [410, 410, 410]}, {"axis": "0.58 -0.58 -0.58", "force_constant_eV/Å²": 3.31, "own_wavenumber_cm⁻¹": 237, "quartiles_cm⁻¹": [220, 240, 240]}]}], "bonds_by_method_with_64_sites_and_one_k_point_Å": {"mean from O#1 to Ga#2, Ga#3 and Ga#4": {"r²SCAN": 2.003, "HSE06": 1.997, "PBEsol": 2.005, "RPBE": 2.023}}, "host_crystal": {"primitive_cell_Å": ["2.8340 -2.8341 0.0000", "-2.8340 0.0000 -2.8340", "2.8340 2.8341 0.0000"], "supercell_matrices": {"64 sites": [[2, 4, 2], [2, 0, 2], [2, 0, -2]]}}, "run_times": ["r²SCAN relaxation, force constants and local modes, in VASP, in the small cell, on a 2×2×2 k-mesh (64 atoms): 3,928 s on 32 vCPUs (AMD EPYC).", "r²SCAN relaxation and displacements, in VASP, in the small cell (64 atoms): 739 s on 16 vCPUs (Intel Xeon).", "HSE06 relaxation and displacements, in VASP, in the small cell (64 atoms): 994 s on 32 vCPUs (Intel Xeon).", "PBEsol relaxation and displacements, in VASP, in the small cell (64 atoms): 594 s on 16 vCPUs (AMD EPYC).", "RPBE relaxation and displacements, in VASP, in the small cell (64 atoms): 340 s on 16 vCPUs (Intel Xeon).", "r²SCAN single point at another spin, in VASP, in the small cell (64 atoms): 89 s on 32 vCPUs (AMD EPYC)."]}